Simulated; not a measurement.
{"material": "amorphous Al₄₈Si₄₇Sr₅ oxynitride with 23% N", "family": "silicate, aluminate and oxynitride glasses", "design": {"Al": 48, "Mg": 0, "Sr": 5, "La": 0, "Y": 0, "Sc": 0, "Ta": 0, "Ti": 0, "nitrogen": 23}, "nominal_atomic_percent": {"Al": 18.95, "Si": 18.55, "Sr": 1.97, "O": 46.61, "N": 13.92}, "method": "One small cell of this glass, which a learned potential quenched from the melt. r²SCAN in the DFT code relaxed the atoms without spin, in a cell whose volume the potential had set, and HSE06 was run on the result. A gap lies between a cell's highest filled and lowest empty levels at Γ, so tail and defect states count. The formation energy is from the elements' crystals and O₂ and N₂ molecules, with no correction. The quench is many orders of magnitude faster than any real melt's, and the glass has no hydrogen or pores, so a deposited film may be denser or lighter. This composition may crystallise, unmix or lose nitrogen when it is really melted.", "check_against_measurements": "None of these values has been checked against measurements.", "atoms_in_the_cell": {"Al": 15, "N": 11, "O": 36, "Si": 14, "Sr": 2}, "shows_crystalline_order": false, "formation_energy_ev_per_atom": -2.543, "r2scan_gap_ev": 3.136, "hse06_gap_ev": 4.034, "relaxation": {"converged": true, "steps": 8, "energy_change_ev": -0.102, "largest_force_left_ev_per_angstrom": 0.061}, "structure_from_the_learned_potential": {"cubic_cell_side_angstrom": 9.934, "positions_angstrom": {"Al": [[6.146, 6.375, 7.982], [3.105, 8.758, 1.407], [1.296, 6.846, 1.163], [4.428, 7.172, 3.895], [6.848, 8.081, 0.302], [0.611, 0.213, 1.634], [9.503, 5.116, 2.977], [8.371, 5.738, 0.238], [4.219, 3.724, 8.455], [6.329, 5.756, 2.303], [7.564, 6.941, 4.871], [8.767, 2.144, 6.105], [5.74, 0.653, 6.154], [5.014, 0.038, 3.568], [9.294, 7.367, 8.376]], "N": [[1.303, 5.578, 2.566], [8.267, 3.914, 6.351], [7.58, 6.952, 8.96], [3.112, 6.26, 4.922], [3.99, 5.841, 2.506], [0.804, 0.833, 9.825], [9.031, 0.559, 2.946], [7.435, 1.079, 5.444], [2.785, 9.39, 8.251], [2.984, 7.256, 0.262], [5.737, 6.803, 0.912]], "O": [[1.355, 8.552, 1.828], [3.112, 2.239, 8.83], [8.308, 8.464, 4.788], [8.901, 5.745, 4.557], [9.387, 6.433, 6.955], [6.088, 4.036, 1.904], [6.711, 9.762, 3.067], [6.192, 9.81, 0.452], [8.178, 5.865, 2.014], [3.27, 0.445, 0.827], [4.783, 1.78, 3.356], [5.725, 0.47, 7.849], [0.059, 6.495, 9.87], [9.28, 3.412, 2.859], [8.023, 1.096, 8.99], [7.454, 1.862, 1.456], [4.048, 8.668, 2.888], [3.278, 4.374, 7.088], [3.23, 3.705, 4.043], [9.873, 1.631, 7.382], [5.813, 4.48, 7.719], [2.225, 6.781, 7.516], [7.949, 4.083, 9.907], [8.285, 8.869, 1.092], [4.701, 7.283, 8.103], [5.122, 9.29, 5.15], [1.371, 1.59, 2.555], [6.19, 6.757, 3.791], [4.537, 2.024, 5.886], [1.088, 4.749, 5.965], [5.827, 3.993, 4.937], [6.723, 6.151, 6.25], [0.174, 2.091, 4.924], [9.498, 9.026, 8.117], [5.801, 2.471, 9.619], [4.017, 4.729, 9.896]], "Si": [[7.964, 9.93, 4.281], [2.732, 5.315, 3.517], [3.179, 7.793, 8.431], [2.493, 5.63, 6.391], [9.434, 5.146, 6.048], [6.427, 0.969, 9.156], [9.562, 0.611, 8.609], [4.205, 6.125, 0.82], [6.889, 3.209, 0.788], [7.644, 0.286, 1.756], [4.641, 2.926, 4.531], [2.501, 0.708, 9.288], [6.66, 4.454, 6.278], [9.932, 2.036, 3.331]], "Sr": [[2.106, 2.238, 6.428], [3.373, 2.825, 1.542]]}}, "structure_relaxed_by_dft": {"cubic_cell_side_angstrom": 9.934, "positions_angstrom": {"Al": [[6.143, 6.39, 7.995], [3.103, 8.753, 1.422], [1.317, 6.82, 1.141], [4.437, 7.171, 3.912], [6.884, 8.103, 0.287], [0.57, 0.163, 1.666], [9.506, 5.116, 2.956], [8.386, 5.744, 0.198], [4.193, 3.724, 8.458], [6.323, 5.771, 2.283], [7.58, 6.943, 4.871], [8.764, 2.14, 6.134], [5.722, 0.629, 6.17], [5.003, 0.038, 3.576], [9.317, 7.407, 8.336]], "N": [[1.324, 5.538, 2.544], [8.265, 3.921, 6.355], [7.609, 6.981, 8.939], [3.126, 6.245, 4.918], [4.034, 5.846, 2.5], [0.8, 0.813, 9.862], [9.013, 0.568, 2.974], [7.419, 1.075, 5.475], [2.78, 9.414, 8.233], [3.0, 7.269, 0.246], [5.76, 6.809, 0.87]], "O": [[1.359, 8.52, 1.834], [3.102, 2.234, 8.846], [8.289, 8.475, 4.807], [8.904, 5.738, 4.54], [9.391, 6.465, 6.913], [6.099, 4.049, 1.898], [6.699, 9.758, 3.07], [6.197, 9.818, 0.462], [8.198, 5.874, 1.98], [3.282, 0.44, 0.833], [4.774, 1.776, 3.362], [5.691, 0.468, 7.867], [0.08, 6.5, 9.836], [9.318, 3.413, 2.874], [8.005, 1.091, 8.989], [7.467, 1.879, 1.471], [4.055, 8.661, 2.893], [3.251, 4.344, 7.083], [3.237, 3.696, 4.019], [9.87, 1.671, 7.428], [5.797, 4.498, 7.72], [2.233, 6.77, 7.515], [7.954, 4.087, 9.888], [8.329, 8.927, 1.077], [4.706, 7.316, 8.056], [5.105, 9.276, 5.155], [1.359, 1.544, 2.592], [6.205, 6.756, 3.785], [4.505, 1.988, 5.887], [1.079, 4.757, 5.942], [5.808, 3.968, 4.969], [6.735, 6.153, 6.253], [0.167, 2.061, 4.951], [9.51, 9.064, 8.095], [5.81, 2.48, 9.623], [4.001, 4.729, 9.895]], "Si": [[7.95, 0.005, 4.295], [2.758, 5.318, 3.497], [3.181, 7.817, 8.402], [2.491, 5.618, 6.391], [9.43, 5.154, 6.041], [6.407, 0.974, 9.163], [9.557, 0.634, 8.635], [4.219, 6.14, 0.801], [6.897, 3.219, 0.78], [7.639, 0.308, 1.766], [4.622, 2.909, 4.548], [2.493, 0.7, 9.312], [6.656, 4.468, 6.284], [0.001, 2.028, 3.355]], "Sr": [[2.096, 2.124, 6.449], [3.3, 2.815, 1.553]]}}, "run_times": ["a learned potential's quench at 7 K/ps in LAMMPS, 4 melts to a run, 4 runs (398 to 403 atoms): 3,564 to 4,598 s each on 4 vCPUs (AMD EPYC, Intel Xeon).", "a learned potential's quench of 6 small cells in LAMMPS (81 atoms): 283 s on 4 vCPUs (AMD EPYC).", "r²SCAN relaxation, 6 runs (78 to 81 atoms): 17 to 56 s each on 16 vCPUs (AMD EPYC, Intel Xeon).", "r²SCAN single point, 6 runs (78 to 81 atoms): 6 to 8 s each on 16 vCPUs (AMD EPYC).", "HSE06 single point, 6 runs (78 to 81 atoms): 11 to 19 s each on 16 vCPUs (AMD EPYC)."]}